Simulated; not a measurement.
{"material": "R-3 La₄Ti₃O₁₂(0001) on R-3 Te₄O₉(0001)", "family": "junctions of semiconductors and insulators", "design": {"substrate": "Te4O9", "film": "La4Ti3O12", "fit": 1}, "method": "One abrupt interface between two stoichiometric slabs in vacuum, at 0 K, with the film strained to the substrate. Indices are on the axes of each space group's standard setting. Each crystal was relaxed beforehand in r²SCAN+rVV10 in VASP. The learned potential PET-MAD ranked its faces and endings, and with D3 chose the arrangement, and but for magnetic metals and some other magnets set the film's thinning and inner displacements and each slab's far face, which DFT holds as they are. r²SCAN+rVV10 in our DFT code (PAW, 480 eV, dipole correction) relaxed up to 6 Å on each side of the interface, and the same atoms of each slab alone, for up to three pairs of endings. The values are those of the pair with the highest work of separation less the cost of its two cuts, which is the potential's less what the bare slabs gain in DFT. Band edges are those of the unstrained bulk crystals in HSE06, plus any spin–orbit shift from r²SCAN in VASP, lined up by the atoms' potentials in each slab's middle, and followed to the interface along any field there.", "check_against_measurements": {"summary": "The valence offsets were compared with published measurements on 103 pairs, whatever face was measured, and the conduction offsets on 40, many of them derived from measured gaps. They were 0.91 and 0.93 eV off (root mean square). Half of the valence offsets were within 0.38 eV, but 19 missed by over 1 eV, and the worst by 3.9 eV. Sorted afterwards, those with a face that is said to be made neutral by a partly filled plane, or with a warning of a field, did no better than predicting no change, and those with a gap of over 6 eV were about 1.2 eV off. The work and the dipole are unchecked. About a fifth of the library was added after this comparison: most of its magnets, ordered alloys and semimetals, every crystal of over 24 atoms, and those with Pr, Nd or a noble gas.", "properties": {"valence offset": {"bar": "missed, with a mean error in a change of 0.92 eV, against a bar of 0.35 and 1.76 for predicting no change", "least_change_taken_as_resolved": "0.95 eV"}, "conduction offset": {"bar": "missed, with a mean error in a change of 0.70 eV, against a bar of 0.35 and 1.42 for predicting no change", "least_change_taken_as_resolved": "0.95 eV"}}}, "known_limit": "Our DFT code often warns that a k-mesh, which is shifted off Γ, lacks the crystal's symmetry. For 107 bulk crystals with that warning, the HSE06 gaps were within 0.1 eV of VASP's. Its effect on the slabs is untested.", "warnings": ["Only those faces of Te₄O₉ that have small cells were tried, so it may have one of lower energy.", "Nothing tests how far the two crystals would react in time, or whether this interface could be grown. Other faces, endings or oxygen contents can give very different values."], "substrate": {"formula": "Te4O9", "space_group": "R-3", "lattice_lengths_A": [9.298, 9.298, 14.438], "face": "(0001)", "cells_in_the_ending": 1, "outer_planes_before_relaxing": "Te₃O₃, O₆ at 0.5 Å, Te at 1.1 Å, Te at 1.6 Å", "on_the_relaxed_bare_face": "each element's outermost atom lies at a depth of 0.0 Å for O and 0.2 Å for Te", "hse06_gap_eV": 3.62, "r2scan_rvv10_gap_without_spin_orbit_coupling_eV": 2.86, "spin_orbit_coupling_included": true, "bare_ionisation_energy_eV": 7.42, "bare_electron_affinity_eV": 3.8}, "film": {"formula": "La4Ti3O12", "space_group": "R-3", "lattice_lengths_A": [5.55, 5.55, 26.082], "face": "(0001)", "cells_in_the_ending": 1, "outer_planes_before_relaxing": "La, O₃ at 0.3 Å, Ti at 1.1 Å, LaO₃ at 2.4 Å", "on_the_relaxed_bare_face": "each element's outermost atom lies at a depth of 0.0 Å for La, 0.1 Å for O and 0.9 Å for Ti", "note": "The lattice lengths are the unstrained crystal's, and the bare levels the strained film's.", "hse06_gap_eV": 4.5, "r2scan_rvv10_gap_without_spin_orbit_coupling_eV": 3.38, "spin_orbit_coupling_included": true, "bare_ionisation_energy_eV": 5.71, "bare_electron_affinity_eV": 1.21}, "fit": "3 cells of La₄Ti₃O₁₂(0001) on 1 of Te₄O₉(0001), with [10-10] along [11-20], in 74.9 Å² and 275 atoms; the film is strained by −3.3% and −3.3% in the plane and +2.9% along its normal", "values": {"valence_offset_eV": 0.8, "conduction_offset_eV": 1.67, "work_of_separation_J_per_m2": 0.93, "shortest_distance_across_A": 2.65, "interface_dipole_eV": -0.92, "alignment": "staggered (type II), with the lower conduction edge in Te₄O₉ and the higher valence edge in La₄Ti₃O₁₂"}, "standard_errors": {}, "definitions": {"valence_offset_eV": "The film's valence edge less the substrate's.", "conduction_offset_eV": "The film's conduction edge less the substrate's.", "work_of_separation_J_per_m2": "The energy to part the interface into two relaxed slabs, with the film still strained.", "shortest_distance_across_A": "The shortest distance between an atom of the substrate and one of the film.", "interface_dipole_eV": "How far joining raises the film's levels against the substrate's, from where a common vacuum level puts them."}, "search": ["the learned potential PET-MAD, with D3's dispersion, relaxed 32 placings, and has a work of separation of 1.18 J/m² for this one", "Te₄O₉ ends, before relaxing and in one cell of its face, in Te₃O₃, O₆ at 0.5 Å, Te at 1.1 Å, Te at 1.6 Å", "La₄Ti₃O₁₂ ends, before relaxing and in one cell of its face, in La, O₃ at 0.3 Å, Ti at 1.1 Å, LaO₃ at 2.4 Å"], "other_endings": [], "bonding": "shortest distance across 2.65 Å (La–O, the film's atom first); contacts within 1.17 times their covalent radii and 0.7 Å of both atoms' shortest: La–O 8.0 per nm² at 2.65–2.76 Å", "structure": {"cell_A": [[9.298, 0.0, 0.0], [-4.649, 8.052, 0.0], [0.0, 0.0, 57.6]], "symbols": "O O O Te Te Te O O O O O O Te Te O O O O O O Te Te Te O O O O O O Te Te Te O O O O O O Te Te O O O O O O Te Te Te O O O O O O Te Te Te O O O O O O Te Te O O O O O O Te Te Te O O O O O O Te Te Te O O O O O O Te Te O O O O O O Te Te Te O O O La O O O Ti La O O O Ti O O O La Ti O O O La La O O O Ti La O O O Ti O O O La Ti O O O La La O O O Ti La O O O Ti O O O La Ti O O O La La O O O Ti La O O O Ti O O O La Ti O O O La La O O O Ti La O O O Ti O O O La Ti O O O La La O O O Ti La O O O Ti O O O La Ti O O O La La O O O Ti La O O O Ti O O O La Ti O O O La La O O O Ti La O O O Ti O O O La Ti O O O La La O O O Ti La O O O Ti O O O La Ti O O O La", "substrate_atoms": 104, "positions_from_the_learned_potential_A": [[1.53, 0.21, 6.68], [4.07, 6.62, 6.68], [8.35, 1.22, 6.68], [7.19, 2.8, 6.96], [3.48, 0.42, 6.95], [3.28, 4.83, 6.96], [1.52, 5.61, 7.08], [-0.55, 3.93, 7.09], [-0.98, 6.56, 7.08], [2.5, 2.9, 7.47], [5.91, 4.44, 7.47], [5.54, 0.71, 7.47], [0.0, 0.0, 7.8], [0.0, 5.37, 8.29], [7.01, 2.43, 8.82], [3.24, 0.77, 8.81], [3.69, 4.86, 8.81], [3.14, 7.74, 9.01], [0.48, 1.47, 9.0], [-3.61, 6.9, 9.0], [2.09, 2.48, 9.28], [5.75, 5.01, 9.29], [6.11, 0.57, 9.29], [-1.53, 5.22, 9.43], [0.64, 6.77, 9.43], [0.9, 4.12, 9.42], [6.18, 2.83, 11.57], [4.01, 1.29, 11.57], [3.76, 3.94, 11.57], [2.55, 5.54, 11.74], [-1.12, 3.08, 11.74], [-1.42, 7.49, 11.74], [1.52, 0.26, 11.94], [4.11, 6.61, 11.94], [8.32, 1.18, 11.94], [-2.27, 5.6, 12.24], [1.34, 7.22, 12.24], [0.93, 3.29, 12.24], [4.65, 2.68, 12.69], [4.65, 8.05, 13.12], [2.27, 5.13, 13.57], [-1.34, 3.52, 13.57], [-0.93, 7.45, 13.57], [3.13, 2.43, 13.87], [5.18, 4.13, 13.87], [5.63, 1.5, 13.87], [-2.55, 5.2, 14.07], [1.12, 7.66, 14.07], [1.42, 3.25, 14.07], [3.12, 7.91, 14.24], [0.64, 1.4, 14.24], [-3.76, 6.8, 14.24], [1.53, 5.51, 16.38], [-0.64, 3.97, 16.38], [-0.89, 6.62, 16.38], [2.55, 0.17, 16.55], [3.53, 5.76, 16.55], [7.88, 2.12, 16.55], [6.17, 2.94, 16.76], [4.11, 1.24, 16.76], [3.67, 3.87, 16.76], [7.03, 0.24, 17.05], [1.34, 1.85, 17.05], [5.58, 5.97, 17.05], [-0.0, 5.37, 17.5], [4.65, 2.68, 17.94], [-2.38, 7.82, 18.38], [3.31, 6.21, 18.38], [-0.93, 2.08, 18.38], [-1.52, 5.11, 18.68], [0.54, 6.81, 18.68], [0.98, 4.18, 18.68], [2.1, 7.88, 18.89], [1.12, 2.29, 18.89], [-3.23, 5.93, 18.89], [3.12, 2.54, 19.05], [5.29, 4.08, 19.05], [5.54, 1.43, 19.05], [1.56, 0.16, 21.24], [4.01, 6.62, 21.24], [8.39, 1.27, 21.24], [7.1, 2.86, 21.36], [3.58, 0.47, 21.36], [3.27, 4.71, 21.36], [1.56, 5.62, 21.47], [-0.56, 3.89, 21.47], [-1.0, 6.59, 21.47], [2.27, 2.92, 21.87], [6.05, 4.63, 21.86], [5.64, 0.51, 21.86], [-4.65, 8.05, 22.29], [0.0, 5.37, 22.58], [6.78, 2.5, 23.21], [3.42, 0.92, 23.22], [3.74, 4.62, 23.21], [3.17, 7.85, 23.63], [0.58, 1.38, 23.64], [-3.73, 6.86, 23.63], [2.1, 2.59, 23.76], [5.84, 4.93, 23.75], [6.01, 0.53, 23.75], [-1.47, 5.23, 23.84], [0.62, 6.71, 23.84], [0.86, 4.17, 23.84], [-3.08, 5.38, 50.92], [-0.41, 1.53, 50.84], [-1.08, 4.25, 50.83], [6.2, 2.3, 50.83], [-1.52, 2.69, 50.01], [4.68, 2.69, 48.84], [6.75, 3.9, 48.66], [-2.05, 6.57, 48.66], [4.69, 5.66, 48.68], [-3.07, 5.38, 47.53], [-3.62, 6.87, 46.45], [5.21, 4.17, 46.44], [-1.52, 5.11, 46.43], [-1.53, 2.7, 46.32], [4.67, 2.7, 45.13], [8.26, 1.24, 44.26], [-0.5, 3.85, 44.26], [6.27, 3.0, 44.26], [-3.08, 5.38, 43.95], [-1.52, 2.69, 42.22], [-3.56, 6.84, 41.91], [5.2, 4.23, 41.9], [-1.57, 5.07, 41.9], [0.03, 5.38, 41.04], [-3.07, 5.38, 39.84], [8.32, 1.21, 39.71], [-0.51, 3.91, 39.71], [6.22, 2.96, 39.72], [-1.53, 2.7, 38.61], [-2.08, 4.18, 37.51], [6.76, 1.48, 37.5], [0.03, 2.43, 37.5], [0.02, 5.38, 37.37], [-3.08, 5.38, 36.18], [5.16, 6.61, 35.31], [5.69, 3.85, 35.31], [-1.48, 5.69, 35.31], [-1.53, 2.69, 35.0], [0.02, 0.01, 33.27], [-2.01, 4.15, 32.96], [6.75, 1.55, 32.95], [-0.02, 2.39, 32.95], [-3.07, 5.38, 32.09], [-1.5, 2.69, 30.88], [5.21, 6.58, 30.8], [5.7, 3.89, 30.79], [-1.52, 5.66, 30.81], [0.02, 5.38, 29.67], [-0.54, 1.51, 28.62], [-1.02, 4.15, 28.64], [6.19, 2.38, 28.54], [-3.06, 5.41, 28.37], [-1.49, 2.68, 27.23], [6.68, 3.87, 26.42], [-2.03, 6.51, 26.43], [4.67, 5.75, 26.33], [-4.64, 8.03, 25.88], [6.22, 0.01, 50.92], [4.24, 4.21, 50.84], [3.57, 6.94, 50.83], [1.55, 4.99, 50.83], [3.12, 5.38, 50.01], [0.03, 5.38, 48.84], [2.1, 6.58, 48.66], [7.25, 1.2, 48.66], [4.69, 0.3, 48.68], [6.22, 0.01, 47.53], [5.68, 1.5, 46.45], [0.56, 6.86, 46.44], [3.13, 7.79, 46.43], [3.12, 5.38, 46.32], [0.02, 5.38, 45.13], [3.61, 3.92, 44.26], [4.14, 6.53, 44.26], [1.62, 5.69, 44.26], [6.22, 0.01, 43.95], [3.12, 5.38, 42.22], [5.74, 1.47, 41.91], [0.55, 6.91, 41.9], [3.08, 7.75, 41.9], [0.03, 0.01, 41.04], [6.22, 0.01, 39.84], [3.67, 3.9, 39.71], [4.14, 6.6, 39.71], [1.57, 5.65, 39.72], [3.12, 5.38, 38.61], [2.57, 6.86, 37.51], [2.11, 4.17, 37.5], [4.67, 5.11, 37.5], [0.02, 0.01, 37.37], [6.22, 0.01, 36.18], [5.16, 1.24, 35.31], [1.05, 6.53, 35.31], [7.82, 0.32, 35.31], [3.12, 5.38, 35.0], [4.67, 2.69, 33.27], [2.64, 6.84, 32.96], [2.1, 4.23, 32.95], [4.63, 5.07, 32.95], [6.22, 0.01, 32.09], [3.12, 5.39, 30.88], [5.21, 1.21, 30.78], [1.04, 6.59, 30.81], [7.77, 0.27, 30.8], [0.02, 0.01, 29.67], [4.19, 4.17, 28.55], [3.68, 6.83, 28.6], [1.61, 5.09, 28.63], [1.59, 8.03, 28.36], [3.11, 5.4, 27.23], [1.99, 6.56, 26.42], [7.34, 1.14, 26.35], [4.67, 0.38, 26.4], [4.69, 2.7, 26.42], [1.57, 2.69, 50.92], [-0.41, 6.9, 50.84], [3.57, 1.57, 50.83], [-3.1, 7.67, 50.83], [3.12, 0.01, 50.01], [0.03, 0.01, 48.84], [2.1, 1.22, 48.66], [2.6, 3.88, 48.66], [0.04, 2.98, 48.68], [1.57, 2.7, 47.53], [1.03, 4.18, 46.45], [0.56, 1.49, 46.44], [3.13, 2.43, 46.43], [3.12, 0.01, 46.32], [0.02, 0.01, 45.13], [-1.04, 6.61, 44.26], [4.14, 1.16, 44.26], [1.62, 0.32, 44.26], [1.57, 2.69, 43.95], [3.12, 0.01, 42.22], [1.09, 4.15, 41.91], [0.55, 1.55, 41.9], [3.08, 2.39, 41.9], [4.67, 2.69, 41.04], [1.58, 2.69, 39.84], [-0.98, 6.58, 39.71], [4.14, 1.23, 39.71], [1.57, 0.28, 39.72], [3.12, 0.01, 38.61], [2.57, 1.49, 37.51], [-2.54, 6.85, 37.5], [0.03, 7.8, 37.5], [4.67, 2.7, 37.37], [1.57, 2.7, 36.18], [0.51, 3.92, 35.31], [1.05, 1.16, 35.31], [3.17, 3.0, 35.31], [3.12, 0.01, 35.0], [0.02, 5.38, 33.27], [2.64, 1.47, 32.96], [-2.55, 6.91, 32.95], [-0.02, 7.75, 32.95], [1.57, 2.69, 32.09], [3.11, 0.0, 30.88], [0.56, 3.9, 30.81], [1.03, 1.22, 30.81], [3.12, 2.97, 30.78], [4.68, 2.69, 29.71], [-0.51, 6.88, 28.6], [3.64, 1.54, 28.53], [-3.03, 7.81, 28.64], [1.54, 2.69, 28.37], [3.09, 0.0, 27.23], [1.97, 1.16, 26.35], [2.67, 3.82, 26.42], [0.07, 3.08, 26.44], [-0.0, 5.39, 26.01]], "relaxed_positions_A": [[1.53, 0.21, 6.68], [4.07, 6.62, 6.68], [8.35, 1.22, 6.68], [7.19, 2.8, 6.96], [3.48, 0.42, 6.95], [3.28, 4.83, 6.96], [1.52, 5.61, 7.08], [-0.55, 3.93, 7.09], [-0.98, 6.56, 7.08], [2.5, 2.9, 7.47], [5.91, 4.44, 7.47], [5.54, 0.71, 7.47], [0.0, 0.0, 7.8], [0.0, 5.37, 8.29], [7.01, 2.43, 8.82], [3.24, 0.77, 8.81], [3.69, 4.86, 8.81], [3.14, 7.74, 9.01], [0.48, 1.47, 9.0], [-3.61, 6.9, 9.0], [2.09, 2.48, 9.28], [5.75, 5.01, 9.29], [6.11, 0.57, 9.29], [-1.53, 5.22, 9.43], [0.64, 6.77, 9.43], [0.9, 4.12, 9.42], [6.18, 2.83, 11.57], [4.01, 1.29, 11.57], [3.76, 3.94, 11.57], [2.55, 5.54, 11.74], [-1.12, 3.08, 11.74], [-1.42, 7.49, 11.74], [1.52, 0.26, 11.94], [4.11, 6.61, 11.94], [8.32, 1.18, 11.94], [-2.27, 5.6, 12.24], [1.34, 7.22, 12.24], [0.93, 3.29, 12.24], [4.65, 2.68, 12.69], [4.65, 8.05, 13.12], [2.27, 5.13, 13.57], [-1.34, 3.52, 13.57], [-0.93, 7.45, 13.57], [3.13, 2.43, 13.87], [5.18, 4.13, 13.87], [5.63, 1.5, 13.87], [-2.55, 5.2, 14.07], [1.12, 7.66, 14.07], [1.42, 3.25, 14.07], [3.12, 7.91, 14.24], [0.64, 1.4, 14.24], [-3.76, 6.8, 14.24], [1.53, 5.51, 16.38], [-0.64, 3.97, 16.38], [-0.89, 6.62, 16.38], [2.55, 0.17, 16.55], [3.53, 5.76, 16.55], [7.88, 2.12, 16.55], [6.17, 2.94, 16.76], [4.11, 1.24, 16.76], [3.67, 3.87, 16.76], [7.03, 0.24, 17.05], [1.34, 1.85, 17.05], [5.58, 5.97, 17.05], [0.0, 5.37, 17.5], [4.65, 2.68, 17.94], [-2.38, 7.82, 18.38], [3.31, 6.21, 18.38], [-0.93, 2.08, 18.38], [-1.52, 5.11, 18.68], [0.54, 6.81, 18.68], [0.98, 4.18, 18.68], [2.1, 7.88, 18.89], [1.12, 2.29, 18.89], [-3.23, 5.93, 18.89], [3.12, 2.54, 19.05], [5.29, 4.08, 19.05], [5.54, 1.43, 19.05], [1.56, 0.17, 21.26], [4.03, 6.63, 21.25], [8.38, 1.26, 21.26], [7.1, 2.86, 21.45], [3.58, 0.48, 21.45], [3.28, 4.72, 21.45], [1.55, 5.6, 21.49], [-0.57, 3.92, 21.49], [-0.96, 6.6, 21.49], [2.34, 2.92, 21.94], [6.01, 4.57, 21.94], [5.61, 0.57, 21.94], [-4.64, 8.05, 22.31], [0.0, 5.37, 22.6], [6.87, 2.45, 23.28], [3.34, 0.89, 23.28], [3.75, 4.72, 23.28], [3.19, 7.8, 23.61], [0.53, 1.39, 23.62], [-3.7, 6.9, 23.61], [2.05, 2.56, 23.83], [5.84, 5.0, 23.83], [6.06, 0.5, 23.83], [-1.47, 5.25, 23.83], [0.63, 6.71, 23.83], [0.84, 4.16, 23.83], [-3.08, 5.38, 50.86], [-0.41, 1.53, 50.78], [-1.09, 4.25, 50.77], [6.19, 2.3, 50.77], [-1.53, 2.69, 49.95], [4.67, 2.69, 48.78], [6.74, 3.9, 48.6], [-2.06, 6.56, 48.6], [4.69, 5.66, 48.62], [-3.08, 5.38, 47.47], [-3.63, 6.87, 46.39], [5.2, 4.17, 46.38], [-1.53, 5.11, 46.37], [-1.53, 2.69, 46.26], [4.67, 2.69, 45.07], [8.26, 1.24, 44.2], [-0.51, 3.84, 44.2], [6.26, 3.0, 44.2], [-3.08, 5.38, 43.89], [-1.53, 2.69, 42.16], [-3.57, 6.83, 41.85], [5.2, 4.23, 41.84], [-1.58, 5.07, 41.84], [0.02, 5.38, 40.97], [-3.08, 5.38, 39.78], [8.32, 1.21, 39.65], [-0.52, 3.91, 39.65], [6.21, 2.96, 39.66], [-1.53, 2.69, 38.55], [-2.08, 4.18, 37.45], [6.76, 1.48, 37.44], [0.02, 2.43, 37.43], [0.02, 5.38, 37.31], [-3.08, 5.38, 36.12], [5.16, 6.61, 35.25], [5.69, 3.84, 35.25], [-1.48, 5.69, 35.25], [-1.53, 2.69, 34.94], [0.02, 0.01, 33.21], [-2.02, 4.15, 32.9], [6.75, 1.54, 32.89], [-0.03, 2.38, 32.89], [-3.08, 5.38, 32.03], [-1.51, 2.69, 30.83], [5.22, 6.58, 30.7], [5.68, 3.9, 30.7], [-1.54, 5.64, 30.71], [0.02, 5.38, 29.6], [-0.56, 1.47, 28.49], [-0.99, 4.15, 28.52], [6.19, 2.38, 28.45], [-3.06, 5.41, 28.34], [-1.5, 2.67, 27.14], [6.69, 3.88, 26.34], [-2.06, 6.52, 26.34], [4.67, 5.71, 26.18], [-4.64, 8.04, 25.94], [6.22, 0.01, 50.86], [4.24, 4.21, 50.78], [3.56, 6.94, 50.77], [1.54, 4.99, 50.77], [3.12, 5.38, 49.95], [0.02, 5.38, 48.78], [2.09, 6.58, 48.6], [7.24, 1.2, 48.6], [4.69, 0.29, 48.62], [6.22, 0.01, 47.47], [5.67, 1.5, 46.39], [0.55, 6.85, 46.38], [3.12, 7.79, 46.37], [3.12, 5.38, 46.26], [0.02, 5.38, 45.07], [3.61, 3.92, 44.2], [4.14, 6.53, 44.2], [1.61, 5.69, 44.2], [6.22, 0.01, 43.89], [3.12, 5.38, 42.16], [5.73, 1.47, 41.85], [0.55, 6.91, 41.84], [3.07, 7.75, 41.84], [0.02, 0.01, 40.97], [6.22, 0.01, 39.78], [3.67, 3.9, 39.65], [4.13, 6.59, 39.65], [1.56, 5.65, 39.66], [3.12, 5.38, 38.55], [2.57, 6.86, 37.45], [2.11, 4.16, 37.44], [4.67, 5.11, 37.43], [0.02, 0.01, 37.31], [6.22, 0.01, 36.12], [5.16, 1.24, 35.25], [1.04, 6.53, 35.25], [7.81, 0.32, 35.25], [3.12, 5.38, 34.94], [4.67, 2.69, 33.21], [2.63, 6.83, 32.9], [2.1, 4.23, 32.89], [4.62, 5.07, 32.89], [6.22, 0.01, 32.03], [3.11, 5.39, 30.83], [5.21, 1.21, 30.7], [1.02, 6.59, 30.72], [7.75, 0.25, 30.69], [0.02, 0.01, 29.59], [4.18, 4.17, 28.46], [3.71, 6.84, 28.46], [1.6, 5.11, 28.52], [1.59, 8.03, 28.33], [3.12, 5.39, 27.13], [2.02, 6.58, 26.33], [7.29, 1.16, 26.21], [4.68, 0.36, 26.32], [4.68, 2.7, 26.37], [1.57, 2.69, 50.86], [-0.41, 6.9, 50.78], [3.56, 1.57, 50.77], [-3.11, 7.67, 50.77], [3.12, 0.01, 49.95], [0.02, 0.01, 48.78], [2.09, 1.21, 48.6], [2.59, 3.88, 48.6], [0.04, 2.98, 48.62], [1.57, 2.69, 47.47], [1.02, 4.18, 46.39], [0.55, 1.49, 46.38], [3.12, 2.42, 46.37], [3.12, 0.01, 46.26], [0.02, 0.01, 45.07], [-1.04, 6.61, 44.2], [4.14, 1.16, 44.2], [1.61, 0.32, 44.2], [1.57, 2.69, 43.89], [3.12, 0.01, 42.16], [1.08, 4.15, 41.85], [0.55, 1.54, 41.84], [3.07, 2.38, 41.84], [4.67, 2.69, 40.97], [1.57, 2.69, 39.78], [-0.98, 6.58, 39.65], [4.13, 1.23, 39.65], [1.56, 0.28, 39.66], [3.12, 0.01, 38.55], [2.57, 1.49, 37.45], [-2.54, 6.85, 37.44], [0.02, 7.8, 37.43], [4.67, 2.69, 37.31], [1.57, 2.69, 36.12], [0.51, 3.92, 35.25], [1.04, 1.16, 35.25], [3.16, 3.0, 35.25], [3.12, 0.01, 34.94], [0.02, 5.38, 33.21], [2.63, 1.47, 32.9], [-2.55, 6.91, 32.89], [-0.03, 7.75, 32.89], [1.57, 2.69, 32.03], [3.11, -0.0, 30.83], [0.57, 3.9, 30.72], [1.01, 1.23, 30.71], [3.11, 2.96, 30.7], [4.67, 2.69, 29.64], [-0.52, 6.86, 28.5], [3.65, 1.53, 28.45], [-3.05, 7.84, 28.52], [1.54, 2.7, 28.33], [3.09, 0.01, 27.13], [2.01, 1.18, 26.21], [2.64, 3.82, 26.34], [0.07, 3.04, 26.34], [-0.0, 5.38, 26.04]], "largest_force_eV_per_A": 0.156}, "notes_on_the_results": {"warnings": ["In the slab of La₄Ti₃O₁₂, the elements' potentials have shifted from the bulk's by amounts that differ by 0.40 eV, and their mean places its edges."]}, "run_times": ["structure search with the learned potential PET-MAD and D3 (275 atoms): 925 s on 16 vCPUs (AMD EPYC).", "r²SCAN+rVV10 potentials and edges of a bulk crystal in our DFT code, 2 runs (19 to 26 atoms): 8 to 13 s each on 16 vCPUs (AMD EPYC).", "HSE06 band edges of a bulk crystal in our DFT code, 2 runs (19 to 26 atoms): 14 to 15 s each on 60 vCPUs (AMD EPYC, Intel Xeon).", "r²SCAN+rVV10 relaxation of a slab in our DFT code, 3 runs (104 to 275 atoms): 48 to 1,931 s each on 16 vCPUs (AMD EPYC).", "r²SCAN+rVV10 single point of a slab in our DFT code (275 atoms): 497 s on 60 vCPUs (Intel Xeon).", "r²SCAN+rVV10 single point of a slab in our DFT code, 2 runs (104 to 171 atoms): 94 to 255 s each on 16 vCPUs (AMD EPYC)."]}